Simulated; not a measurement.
{"series": "Ru at the Σ11 (113)[1-10] symmetric tilt boundary of fcc metals", "what_changes": "the host", "about": "These values are gathered from the members' own records, and the series may have further members that aren't given here. A pair of members is compared in the methods that have both. The methods disagree on it if two put it in opposite orders, each by more than any stated margin, and it's otherwise too close to tell if one is within that margin. Signs are counted likewise. A percentage is null where the mean size is within the margin. Agreement between methods doesn't show that they're right.", "quantities": [{"quantity": "segregation energy, in eV: the guest's lowest form at the boundary less its lowest in the bulk, so negative where it's bound", "methods_and_checks": ["r²SCAN relaxations, from a learned potential's search, with the other methods as single points on those structures, scaled to their own lattices. They're at 0 K, with one guest in a small periodic cell. In our tests on 14 cases in metals, twice the area moved the lowest segregation energy by 0.04 eV on average (6% of the mean size, and at most 0.20 eV), and the change in the work of separation by 0.05 eV on average (5% of the mean size, and at most 0.39 eV). Harder searches on other potentials found a form over 0.05 eV lower, in the bulk or at the boundary, in none of 40 random cases, and on the faces in 1 of 40. This sort missed its lab check, of segregation energies in metals. Differences between guests' enthalpies in one metal were off by 0.43 eV, or 139% of their measured size. The median of three of our higher-energy boundaries stood for a polycrystal. Ours is the lowest site's energy at 0 K, while a measurement is made hot, and averages over many sites."], "members": [{"member": "Cu", "r²SCAN": 0.0, "PBEsol": -0.01, "RPBE": 0.03}, {"member": "Rh", "r²SCAN": -0.01, "PBEsol": -0.01, "RPBE": -0.01}, {"member": "Ir", "r²SCAN": -0.01, "PBEsol": -0.01, "RPBE": -0.01}], "agreement": {"margin": 0.05, "all methods": {"on_each_member's_sign": {"agree": 0, "disagree": 0, "too_close_to_tell": 3}, "on_each_pair's_order": {"agree": 0, "disagree": 0, "too_close_to_tell": 3}}, "PBEsol against r²SCAN": {"on_each_member's_sign": {"agree": 0, "disagree": 0, "too_close_to_tell": 3}, "on_each_pair's_order": {"agree": 0, "disagree": 0, "too_close_to_tell": 3}, "mean_difference": -0.00333, "mean_absolute_difference_as_percent_of_the_mean_size": null, "mean_absolute_difference_in_changes_between_members_as_percent_of_their_mean_size": null}, "RPBE against r²SCAN": {"on_each_member's_sign": {"agree": 0, "disagree": 0, "too_close_to_tell": 3}, "on_each_pair's_order": {"agree": 0, "disagree": 0, "too_close_to_tell": 3}, "mean_difference": 0.01, "mean_absolute_difference_as_percent_of_the_mean_size": null, "mean_absolute_difference_in_changes_between_members_as_percent_of_their_mean_size": null}}}, {"quantity": "change in the ideal work of separation, in eV for each guest, when the boundary is parted into two free faces, with the guest in its lowest form on or just under either face", "methods_and_checks": ["r²SCAN relaxations, from a learned potential's search, with the other methods as single points on those structures, scaled to their own lattices. They're at 0 K, with one guest in a small periodic cell. In our tests on 14 cases in metals, twice the area moved the lowest segregation energy by 0.04 eV on average (6% of the mean size, and at most 0.20 eV), and the change in the work of separation by 0.05 eV on average (5% of the mean size, and at most 0.39 eV). Harder searches on other potentials found a form over 0.05 eV lower, in the bulk or at the boundary, in none of 40 random cases, and on the faces in 1 of 40. This sort passed its lab check, of the sign of a guest's effect on cohesion in metals. Most of those measurements are loose, and the size of the change is unchecked."], "members": [{"member": "Cu", "r²SCAN": 0.03, "PBEsol": 0.03, "RPBE": -0.03}, {"member": "Rh", "r²SCAN": 0.0, "PBEsol": 0.0, "RPBE": -0.01}, {"member": "Ir", "r²SCAN": -0.04, "PBEsol": -0.03, "RPBE": -0.04}], "agreement": {"margin": 0.05, "all methods": {"on_each_member's_sign": {"agree": 0, "disagree": 0, "too_close_to_tell": 3}, "on_each_pair's_order": {"agree": 0, "disagree": 0, "too_close_to_tell": 3}}, "PBEsol against r²SCAN": {"on_each_member's_sign": {"agree": 0, "disagree": 0, "too_close_to_tell": 3}, "on_each_pair's_order": {"agree": 1, "disagree": 0, "too_close_to_tell": 2}, "mean_difference": 0.00333, "mean_absolute_difference_as_percent_of_the_mean_size": null, "mean_absolute_difference_in_changes_between_members_as_percent_of_their_mean_size": null}, "RPBE against r²SCAN": {"on_each_member's_sign": {"agree": 0, "disagree": 0, "too_close_to_tell": 3}, "on_each_pair's_order": {"agree": 0, "disagree": 0, "too_close_to_tell": 3}, "mean_difference": -0.0233, "mean_absolute_difference_as_percent_of_the_mean_size": null, "mean_absolute_difference_in_changes_between_members_as_percent_of_their_mean_size": null}}}]}